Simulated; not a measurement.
{"formula": "AgPoF6", "space_group": "Fm-3m", "property": "Bader charges", "method": {"name": "r²SCAN, with Bader's analysis of the density", "program": "our DFT code", "known_error": "In our tests on over 100 crystals, our DFT code's and VASP's mean charges of an element differed by 0.01 e in the median, and by about 0.3 e at most, in perchlorates, where our DFT code's match a calculation with all the electrons."}, "notes": ["A Bader charge is not an oxidation state: in a salt it's usually smaller, and in an alloy it also counts how the atoms share the space.", "Our own script averages the atoms' charges, and gives any maximum of the density on a bond between two like atoms of a non-metal or metalloid to those atoms.", "Electrons between the atoms, as in an electride, count as an atom's unless the density has a maximum there.", "The values leave out spin–orbit coupling.", "The remaining notes are on the crystal's structure and ground state.", "Nearly all the compounds of Po from which the hull is built are copies of like elements' compounds, so a missing competing phase is likelier than usual."], "caution": "The crystal's structure or ground state is in some doubt; see the notes after the results.", "structure": {"cell": {"a": 8.678}, "sites": [["Ag", "4a", 0, 0, 0], ["Po", "4b", 0.5, 0.5, 0.5], ["F", "24e", 0.2579, 0, 0]], "relaxed_in": "r²SCAN", "starting_structure": "a guess, made by putting other elements into another crystal's structure, with its cell estimated from like compounds, by learned potentials and a fit to DFT's volumes"}, "values": {"mean_charges_e": {"Ag": 1.21, "Po": 2.92, "F": -0.69}, "mean_basin_volumes_Å3": {"Ag": 16.2, "Po": 14.3, "F": 17.1}}, "ground_state": {"method": "r²SCAN", "program": "our DFT code", "energy_above_hull_meV_per_atom": 60, "magnetic_order": "none"}, "notes_on_the_results": {"notes": ["The basins leave out 19% of the cell, where the density is under 0.001 electrons per bohr³.", "The remaining notes are on the crystal's structure and ground state.", "The crystal's relaxation moved far from the starting structure.", "The crystal's relaxation began in space group P-1 with 8 atoms in the primitive cell, and ended within 0.03 Å of the higher symmetry of space group Fm-3m.", "In our runs, under 1% of the halogen-rich crystals that began from a measured structure were metals without moments. So the real crystal may distort, split its valences or take moments, and have a gap, though HSE06 seldom opened one in such a metal's own structure."]}, "run_times": {"this_property": ["Our DFT code, r²SCAN single point with Bader charges (8 atoms, 8×8×8 k-mesh): 30 s on 16 vCPUs (Intel Xeon)."]}}